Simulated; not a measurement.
{"material": "Pmc2₁ AlInN₂(110) [wurtzite (10-10)] on P-3m1 CaMg₂N₂(10-11)", "family": "junctions of semiconductors and insulators", "design": {"substrate": "CaMg2N2", "film": "AlInN2", "fit": 1}, "method": "One abrupt interface between two stoichiometric slabs in vacuum, at 0 K, with the film strained to the substrate. Indices are on the axes of each space group's standard setting. Each crystal was relaxed beforehand in r²SCAN+rVV10 in VASP. The learned potential PET-MAD ranked its faces and endings, and with D3 chose the arrangement, and but for magnetic metals and some other magnets set the film's thinning and inner displacements and each slab's far face, which DFT holds as they are. r²SCAN+rVV10 in our DFT code (PAW, 480 eV, dipole correction) relaxed up to 6 Å on each side of the interface, and the same atoms of each slab alone, for up to three pairs of endings. The values are those of the pair with the highest work of separation less the cost of its two cuts, which is the potential's less what the bare slabs gain in DFT. Band edges are those of the unstrained bulk crystals in HSE06, plus any spin–orbit shift from r²SCAN in VASP, lined up by the atoms' potentials in each slab's middle, and followed to the interface along any field there.", "check_against_measurements": {"summary": "The valence offsets were compared with published measurements on 103 pairs, whatever face was measured, and the conduction offsets on 40, many of them derived from measured gaps. They were 0.91 and 0.93 eV off (root mean square). Half of the valence offsets were within 0.38 eV, but 19 missed by over 1 eV, and the worst by 3.9 eV. Sorted afterwards, those with a face that is said to be made neutral by a partly filled plane, or with a warning of a field, did no better than predicting no change, and those with a gap of over 6 eV were about 1.2 eV off. The work and the dipole are unchecked. About a fifth of the library was added after this comparison: most of its magnets, ordered alloys and semimetals, every crystal of over 24 atoms, and those with Pr, Nd or a noble gas.", "properties": {"valence offset": {"bar": "missed, with a mean error in a change of 0.92 eV, against a bar of 0.35 and 1.76 for predicting no change", "least_change_taken_as_resolved": "0.95 eV"}, "conduction offset": {"bar": "missed, with a mean error in a change of 0.70 eV, against a bar of 0.35 and 1.42 for predicting no change", "least_change_taken_as_resolved": "0.95 eV"}}}, "warnings": ["AlInN₂ is a small ordered cell, which stands for a crystal whose mixed atoms are usually disordered. Its gap and band edges may differ from a random one's by a few tenths of an eV.", "Nothing tests how far the two crystals would react in time, or whether this interface could be grown. Other faces, endings or oxygen contents can give very different values."], "substrate": {"formula": "CaMg2N2", "space_group": "P-3m1", "lattice_lengths_A": [3.523, 3.523, 6.041], "face": "(10-11)", "cells_in_the_ending": 1, "outer_planes_before_relaxing": "Mg, CaN at 0.7 Å, N at 1.0 Å, Mg at 1.7 Å", "on_the_relaxed_bare_face": "each element's outermost atom lies at a depth of 0.0 Å for Mg, 0.5 Å for N and 0.6 Å for Ca", "hse06_gap_eV": 3.31, "r2scan_rvv10_gap_without_spin_orbit_coupling_eV": 2.78, "spin_orbit_coupling_included": false, "bare_ionisation_energy_eV": 3.79, "bare_electron_affinity_eV": 0.49}, "film": {"formula": "AlInN2", "space_group": "Pmc2_1", "lattice_lengths_A": [3.288, 5.762, 5.368], "face": "(110)", "cells_in_the_ending": 1, "outer_planes_before_relaxing": "AlInN₂, AlInN₂ at 1.0 Å, AlInN₂ at 2.9 Å", "on_the_relaxed_bare_face": "each element's outermost atom lies at a depth of 0.0 Å for N, 0.0 Å for In and 0.3 Å for Al", "note": "The lattice lengths are the unstrained crystal's, and the bare levels the strained film's.", "hse06_gap_eV": 2.51, "r2scan_rvv10_gap_without_spin_orbit_coupling_eV": 1.75, "spin_orbit_coupling_included": true, "bare_ionisation_energy_eV": 6.07, "bare_electron_affinity_eV": 3.56}, "fit": "2 cells of AlInN₂(110) on 3 of CaMg₂N₂(10-11), with [1-11] along [1-10-1], in 71.5 Å² and 217 atoms; the film is strained by +2.0% and −1.6% in the plane and −0.2% along its normal", "values": {"valence_offset_eV": -0.27, "conduction_offset_eV": -1.06, "work_of_separation_J_per_m2": 1.47, "shortest_distance_across_A": 2.04, "interface_dipole_eV": 2.01, "alignment": "staggered (type II), with the lower conduction edge in AlInN₂ and the higher valence edge in CaMg₂N₂"}, "standard_errors": {}, "definitions": {"valence_offset_eV": "The film's valence edge less the substrate's.", "conduction_offset_eV": "The film's conduction edge less the substrate's.", "work_of_separation_J_per_m2": "The energy to part the interface into two relaxed slabs, with the film still strained.", "shortest_distance_across_A": "The shortest distance between an atom of the substrate and one of the film.", "interface_dipole_eV": "How far joining raises the film's levels against the substrate's, from where a common vacuum level puts them."}, "search": ["the learned potential PET-MAD, with D3's dispersion, relaxed 32 placings, and has a work of separation of 1.54 J/m² for this one", "CaMg₂N₂ ends, before relaxing and in one cell of its face, in Mg, CaN at 0.7 Å, N at 1.0 Å, Mg at 1.7 Å", "AlInN₂ ends, before relaxing and in one cell of its face, in AlInN₂, AlInN₂ at 1.0 Å, AlInN₂ at 2.9 Å", "AlInN₂'s indices are on its ordered cell's axes, and its (110) is the (10-10) face of its parent wurtzite"], "other_endings": [], "bonding": "shortest distance across 2.04 Å (Al–N, the film's atom first); contacts within 1.17 times their covalent radii and 0.7 Å of both atoms' shortest: Al–N 2.8 per nm² at 2.04–2.07 Å, N–Mg 4.2 per nm² at 2.07–2.22 Å, In–N 2.8 per nm² at 2.42–2.43 Å, Al–Mg 4.2 per nm² at 2.52–2.59 Å, N–Ca 1.4 per nm² at 2.63 Å, In–Mg 1.4 per nm² at 2.80 Å, In–Ca 4.2 per nm² at 3.09–3.49 Å", "structure": {"cell_A": [[-5.285, -6.768, 0.0], [5.285, -6.768, 0.0], [0.0, 0.0, 50.4]], "symbols": "Mg N Ca N Mg Mg N Ca N Mg Mg N Ca N Mg Mg N Ca N Mg Mg N Ca N Mg Mg N Ca N Mg Mg N Ca N Mg Mg N Ca N Mg Mg N Ca N Mg Mg N Ca N Mg Mg N Ca N Mg Mg N Ca N Mg Mg N Ca N Mg Mg N Ca N Mg Mg N Ca N Mg Mg N Ca N Mg Mg N Ca N Mg Mg N Ca N Mg Mg N Ca N Mg Mg N Ca N Mg Mg N Ca N Mg N In Al N N Al In N N In Al N N Al In N N In Al N N Al In N N In Al N N Al In N N In Al N N Al In N N In Al N N Al In N N In Al N N Al In N N In Al N N Al In N N In Al N N Al In N N In Al N N Al In N N In Al N N Al In N N In Al N N Al In N N In Al N N Al In N N In Al N N Al In N", "substrate_atoms": 105, "positions_from_the_learned_potential_A": [[-1.77, -4.42, 6.5], [-0.0, -3.47, 7.04], [3.53, -8.19, 7.14], [-1.76, -6.39, 7.47], [-0.0, -5.45, 8.13], [-0.0, -2.97, 9.09], [3.52, -8.79, 9.75], [-0.0, -0.13, 9.96], [-0.0, -4.98, 10.17], [-1.76, -4.02, 10.79], [3.52, -8.36, 11.83], [0.0, -0.64, 12.49], [0.0, -5.5, 12.67], [-1.76, -3.6, 12.85], [0.0, -2.64, 13.5], [-0.0, -0.22, 14.56], [0.0, -6.03, 15.21], [-1.76, -4.13, 15.39], [-0.0, -2.22, 15.57], [3.52, -8.04, 16.23], [-0.0, -5.61, 17.28], [-1.76, -4.65, 17.94], [0.0, -2.75, 18.12], [3.52, -7.62, 18.29], [-1.76, -6.66, 18.95], [-1.84, -4.22, 20.0], [-0.0, -3.21, 20.55], [3.5, -8.1, 20.82], [-1.8, -6.25, 21.0], [-0.01, -5.3, 21.45], [0.03, -2.81, 22.55], [3.45, -8.64, 23.44], [-1.51, -6.8, 23.61], [0.07, -4.79, 23.34], [-1.48, -3.95, 24.24], [1.76, -4.42, 6.5], [-1.76, -10.24, 7.04], [-3.52, -8.19, 7.14], [1.76, -6.39, 7.47], [3.52, -5.45, 8.13], [-1.76, -9.74, 9.09], [-3.52, -8.79, 9.75], [-1.76, -6.9, 9.96], [3.52, -4.98, 10.17], [1.76, -4.02, 10.79], [-3.52, -8.36, 11.83], [-1.76, -7.4, 12.49], [3.52, -5.5, 12.67], [1.76, -3.6, 12.85], [-1.76, -9.41, 13.5], [-1.76, -6.98, 14.56], [3.52, -6.03, 15.21], [1.76, -4.13, 15.39], [-1.76, -8.99, 15.57], [-3.52, -8.04, 16.23], [3.52, -5.61, 17.28], [1.76, -4.65, 17.94], [-1.76, -9.52, 18.12], [-3.52, -7.62, 18.29], [1.76, -6.66, 18.95], [1.82, -4.21, 19.99], [-1.76, -10.07, 20.7], [-3.5, -8.06, 20.81], [1.81, -6.24, 20.98], [3.55, -5.3, 21.78], [-1.81, -9.6, 22.74], [-3.48, -8.6, 23.51], [1.63, -6.7, 23.41], [3.28, -4.84, 23.9], [1.49, -3.83, 24.35], [-0.0, -11.19, 6.5], [1.76, -10.24, 7.04], [0.0, -8.19, 7.14], [-0.0, -13.15, 7.47], [-3.53, -5.45, 8.13], [1.76, -9.74, 9.09], [0.0, -8.79, 9.75], [1.76, -6.9, 9.96], [-3.52, -4.98, 10.17], [-0.0, -10.79, 10.79], [0.0, -8.36, 11.83], [1.76, -7.4, 12.49], [-3.52, -5.5, 12.67], [0.0, -10.37, 12.85], [1.76, -9.41, 13.5], [1.76, -6.98, 14.56], [-3.52, -6.03, 15.21], [0.0, -10.89, 15.39], [1.76, -8.99, 15.57], [0.0, -8.04, 16.23], [-3.52, -5.61, 17.28], [0.0, -11.42, 17.94], [1.76, -9.52, 18.12], [-0.0, -7.62, 18.29], [0.0, -13.43, 18.95], [0.02, -11.04, 20.05], [1.76, -10.07, 20.71], [-0.0, -8.23, 20.82], [0.01, -13.01, 21.08], [-3.53, -5.34, 21.85], [1.75, -9.62, 22.76], [-0.0, -8.66, 23.16], [0.01, -0.16, 24.01], [-3.41, -4.83, 24.01], [-0.07, -10.43, 24.57], [2.13, -9.8, 43.85], [0.08, -9.87, 43.85], [0.13, -13.33, 43.59], [-3.43, -6.72, 43.9], [-0.79, -8.08, 43.16], [-2.67, -8.18, 43.08], [2.6, -4.94, 43.11], [-0.52, -11.72, 42.94], [2.18, -8.12, 41.16], [0.01, -8.23, 41.1], [0.03, -11.66, 41.06], [-3.39, -5.04, 41.04], [4.54, -6.42, 40.29], [2.66, -6.53, 40.2], [-2.66, -10.0, 40.18], [-0.48, -10.08, 40.12], [-3.1, -6.49, 38.34], [0.01, -13.33, 38.31], [0.03, -10.01, 38.25], [1.9, -10.13, 38.17], [-0.74, -11.53, 37.45], [2.67, -4.88, 37.36], [-2.63, -8.33, 37.3], [-0.46, -8.41, 37.27], [-3.1, -4.82, 35.49], [0.01, -11.67, 35.46], [0.03, -8.34, 35.4], [1.9, -8.46, 35.32], [-0.74, -9.87, 34.6], [-2.61, -9.99, 34.51], [2.65, -6.67, 34.45], [4.83, -6.74, 34.42], [2.19, -9.93, 32.64], [0.01, -10.01, 32.61], [0.03, -13.45, 32.55], [-3.38, -6.8, 32.47], [-0.74, -8.21, 31.75], [-2.61, -8.33, 31.66], [2.65, -5.0, 31.6], [-0.46, -11.85, 31.57], [2.17, -8.26, 29.78], [-0.01, -8.29, 29.76], [0.03, -11.79, 29.76], [-3.37, -5.14, 29.6], [4.49, -6.53, 29.01], [2.64, -6.68, 28.79], [2.62, -3.36, 28.68], [-0.5, -10.19, 28.9], [-3.16, -6.6, 26.96], [0.01, -13.47, 27.12], [0.0, -10.03, 27.13], [1.86, -10.06, 26.76], [-0.45, -11.61, 26.24], [3.06, -5.08, 25.93], [-2.86, -8.45, 25.86], [-0.73, -8.61, 26.15], [2.13, -3.04, 43.85], [0.08, -3.11, 43.85], [0.13, -6.56, 43.59], [1.85, -6.72, 43.9], [-0.79, -1.31, 43.16], [2.62, -8.18, 43.08], [-2.68, -4.94, 43.11], [-0.52, -4.95, 42.94], [-3.11, -8.12, 41.16], [0.01, -1.47, 41.1], [0.03, -4.9, 41.06], [1.9, -5.04, 41.04], [-0.75, -6.42, 40.29], [-2.62, -6.53, 40.2], [2.62, -10.0, 40.18], [-0.48, -3.31, 40.12], [2.19, -6.49, 38.34], [0.01, -6.56, 38.31], [0.03, -3.24, 38.25], [1.9, -3.36, 38.17], [-0.74, -4.76, 37.45], [-2.61, -4.88, 37.36], [2.65, -8.33, 37.3], [-0.46, -1.64, 37.27], [2.19, -4.82, 35.49], [0.01, -4.9, 35.46], [0.03, -1.58, 35.4], [-3.38, -8.46, 35.32], [-0.74, -3.1, 34.6], [2.67, -9.99, 34.51], [-2.63, -6.67, 34.45], [-0.46, -6.74, 34.42], [2.19, -3.16, 32.64], [0.01, -3.24, 32.61], [0.03, -6.68, 32.55], [1.9, -6.8, 32.47], [-0.74, -1.44, 31.75], [2.67, -8.33, 31.66], [-2.63, -5.0, 31.6], [-0.46, -5.08, 31.57], [-3.09, -8.26, 29.75], [0.02, -1.58, 29.78], [0.04, -5.04, 29.72], [1.9, -5.15, 29.59], [-0.7, -6.52, 28.83], [-2.57, -6.66, 28.79], [-2.59, -3.32, 28.75], [-0.42, -3.44, 28.78], [2.23, -6.61, 26.78], [-0.08, -6.64, 26.76], [-0.03, -3.45, 26.91], [1.86, -3.68, 26.52], [-1.05, -4.79, 26.08], [-2.95, -4.97, 26.03], [2.89, -8.44, 25.78], [-0.27, -1.76, 26.09]], "relaxed_positions_A": [[-1.77, -4.42, 6.5], [-0.0, -3.47, 7.04], [3.53, -8.19, 7.14], [-1.76, -6.39, 7.47], [-0.0, -5.45, 8.13], [-0.0, -2.97, 9.09], [3.52, -8.79, 9.75], [-0.0, -0.13, 9.96], [-0.0, -4.98, 10.17], [-1.76, -4.02, 10.79], [3.52, -8.36, 11.83], [0.0, -0.64, 12.49], [0.0, -5.5, 12.67], [-1.76, -3.6, 12.85], [0.0, -2.64, 13.5], [0.0, -0.22, 14.56], [0.0, -6.03, 15.21], [-1.76, -4.13, 15.39], [0.0, -2.22, 15.57], [3.52, -8.04, 16.23], [0.0, -5.61, 17.28], [-1.76, -4.65, 17.94], [0.0, -2.75, 18.12], [3.52, -7.62, 18.29], [-1.76, -6.66, 18.95], [-1.83, -4.22, 20.0], [-0.0, -3.21, 20.54], [3.5, -8.1, 20.81], [-1.8, -6.26, 21.01], [-0.0, -5.3, 21.45], [0.02, -2.81, 22.55], [3.45, -8.65, 23.45], [-1.52, -6.8, 23.59], [0.07, -4.79, 23.35], [-1.47, -3.95, 24.26], [1.76, -4.42, 6.5], [-1.76, -10.24, 7.04], [-3.52, -8.19, 7.14], [1.76, -6.39, 7.47], [3.52, -5.45, 8.13], [-1.76, -9.74, 9.09], [-3.52, -8.79, 9.75], [-1.76, -6.9, 9.96], [3.52, -4.98, 10.17], [1.76, -4.02, 10.79], [-3.52, -8.36, 11.83], [-1.76, -7.4, 12.49], [3.52, -5.5, 12.67], [1.76, -3.6, 12.85], [-1.76, -9.41, 13.5], [-1.76, -6.98, 14.56], [3.52, -6.03, 15.21], [1.76, -4.13, 15.39], [-1.76, -8.99, 15.57], [-3.52, -8.04, 16.23], [3.52, -5.61, 17.28], [1.76, -4.65, 17.94], [-1.76, -9.52, 18.12], [-3.52, -7.62, 18.29], [1.76, -6.66, 18.95], [1.82, -4.22, 19.99], [-1.76, -10.06, 20.7], [-3.5, -8.07, 20.81], [1.81, -6.26, 20.99], [3.54, -5.31, 21.79], [-1.8, -9.61, 22.75], [-3.48, -8.6, 23.52], [1.64, -6.71, 23.43], [3.27, -4.84, 23.92], [1.49, -3.82, 24.35], [-0.0, -11.19, 6.5], [1.76, -10.24, 7.04], [0.0, -8.19, 7.14], [-0.0, -13.15, 7.47], [-3.53, -5.45, 8.13], [1.76, -9.74, 9.09], [0.0, -8.79, 9.75], [1.76, -6.9, 9.96], [-3.52, -4.98, 10.17], [-0.0, -10.79, 10.79], [0.0, -8.36, 11.83], [1.76, -7.4, 12.49], [-3.52, -5.5, 12.67], [0.0, -10.37, 12.85], [1.76, -9.41, 13.5], [1.76, -6.98, 14.56], [-3.52, -6.03, 15.21], [0.0, -10.89, 15.39], [1.76, -8.99, 15.57], [0.0, -8.04, 16.23], [-3.52, -5.61, 17.28], [0.0, -11.42, 17.94], [1.76, -9.52, 18.12], [0.0, -7.62, 18.29], [0.0, -13.43, 18.95], [0.02, -11.04, 20.05], [1.76, -10.07, 20.71], [-0.0, -8.22, 20.83], [0.01, -13.02, 21.08], [-3.53, -5.34, 21.85], [1.75, -9.62, 22.77], [0.0, -8.66, 23.17], [0.01, -0.18, 24.03], [-3.4, -4.84, 24.03], [-0.05, -10.42, 24.58], [2.13, -9.81, 43.87], [0.08, -9.88, 43.87], [0.13, -13.33, 43.61], [-3.43, -6.72, 43.92], [-0.79, -8.09, 43.18], [-2.67, -8.19, 43.1], [2.6, -4.95, 43.13], [-0.52, -11.73, 42.96], [2.18, -8.13, 41.17], [0.01, -8.24, 41.11], [0.03, -11.67, 41.08], [-3.39, -5.04, 41.06], [4.54, -6.42, 40.31], [2.66, -6.54, 40.22], [-2.66, -10.01, 40.2], [-0.48, -10.08, 40.13], [-3.1, -6.49, 38.36], [0.01, -13.33, 38.33], [0.03, -10.01, 38.27], [1.9, -10.13, 38.19], [-0.74, -11.54, 37.46], [2.67, -4.89, 37.38], [-2.63, -8.33, 37.32], [-0.46, -8.41, 37.29], [-3.1, -4.83, 35.51], [0.01, -11.67, 35.48], [0.03, -8.35, 35.42], [1.9, -8.47, 35.34], [-0.74, -9.87, 34.61], [-2.61, -9.99, 34.53], [2.65, -6.67, 34.47], [4.83, -6.75, 34.44], [2.19, -9.93, 32.66], [0.01, -10.01, 32.63], [0.03, -13.45, 32.57], [-3.38, -6.81, 32.49], [-0.74, -8.21, 31.76], [-2.61, -8.33, 31.68], [2.65, -5.01, 31.62], [-0.46, -11.85, 31.59], [2.17, -8.26, 29.8], [-0.01, -8.29, 29.77], [0.03, -11.79, 29.78], [-3.38, -5.15, 29.61], [4.48, -6.53, 29.03], [2.64, -6.68, 28.79], [2.62, -3.36, 28.68], [-0.51, -10.19, 28.92], [-3.15, -6.61, 26.97], [0.02, -13.45, 27.13], [-0.0, -10.02, 27.14], [1.85, -10.06, 26.78], [-0.47, -11.59, 26.26], [3.05, -5.07, 25.93], [-2.83, -8.44, 25.86], [-0.71, -8.6, 26.17], [2.13, -3.04, 43.87], [0.08, -3.11, 43.87], [0.13, -6.56, 43.61], [1.85, -6.72, 43.92], [-0.79, -1.32, 43.18], [2.62, -8.19, 43.1], [-2.68, -4.95, 43.13], [-0.52, -4.96, 42.96], [-3.11, -8.13, 41.17], [0.01, -1.47, 41.11], [0.03, -4.9, 41.08], [1.9, -5.04, 41.06], [-0.75, -6.42, 40.31], [-2.62, -6.54, 40.22], [2.62, -10.01, 40.2], [-0.48, -3.32, 40.13], [2.19, -6.49, 38.36], [0.01, -6.57, 38.33], [0.03, -3.24, 38.27], [1.9, -3.36, 38.19], [-0.74, -4.77, 37.46], [-2.61, -4.89, 37.38], [2.65, -8.33, 37.32], [-0.46, -1.64, 37.29], [2.19, -4.83, 35.51], [0.01, -4.9, 35.48], [0.03, -1.58, 35.42], [-3.38, -8.47, 35.34], [-0.74, -3.1, 34.61], [2.67, -9.99, 34.53], [-2.63, -6.67, 34.47], [-0.46, -6.75, 34.44], [2.19, -3.17, 32.66], [0.01, -3.24, 32.63], [0.03, -6.69, 32.57], [1.9, -6.81, 32.49], [-0.74, -1.44, 31.76], [2.67, -8.33, 31.68], [-2.63, -5.01, 31.62], [-0.46, -5.09, 31.59], [-3.09, -8.27, 29.77], [0.02, -1.57, 29.79], [0.04, -5.04, 29.73], [1.9, -5.15, 29.6], [-0.71, -6.51, 28.85], [-2.57, -6.66, 28.8], [-2.59, -3.33, 28.76], [-0.42, -3.44, 28.8], [2.22, -6.61, 26.78], [-0.07, -6.62, 26.77], [-0.03, -3.43, 26.92], [1.86, -3.67, 26.54], [-1.05, -4.78, 26.11], [-2.94, -4.98, 26.04], [2.87, -8.45, 25.79], [-0.3, -1.75, 26.12]], "largest_force_eV_per_A": 0.04}, "run_times": ["structure search with the learned potential PET-MAD and D3 (217 atoms): 411 s on 16 vCPUs (AMD EPYC).", "r²SCAN+rVV10 potentials and edges of a bulk crystal in our DFT code, 2 runs (5 to 8 atoms): 5 s each on 16 vCPUs (AMD EPYC).", "HSE06 band edges of a bulk crystal in our DFT code, 2 runs (5 to 8 atoms): 5 to 9 s each on 16 vCPUs (AMD EPYC).", "r²SCAN+rVV10 relaxation of a slab in our DFT code, 3 runs (105 to 217 atoms): 47 to 517 s each on 16 vCPUs (AMD EPYC, Intel Xeon).", "r²SCAN+rVV10 single point of a slab in our DFT code, 3 runs (105 to 217 atoms): 58 to 613 s each on 16 vCPUs (AMD EPYC, Intel Xeon)."]}